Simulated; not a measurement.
{"formula": "Sr3Cu11", "space_group": "Immm", "property": "Bader charges", "method": {"name": "r²SCAN, with Bader's analysis of the density", "program": "our DFT code", "known_error": "In our tests on over 100 crystals, our DFT code's and VASP's mean charges of an element differed by 0.01 e in the median, and by about 0.3 e at most, in perchlorates, where our DFT code's match a calculation with all the electrons."}, "notes": ["Sites are numbered by element in the order of the structure's list, and are given only where an element's atoms differ by 0.05 e or more.", "A Bader charge is not an oxidation state: in a salt it's usually smaller, and in an alloy it also counts how the atoms share the space.", "Our own script averages the atoms' charges, and gives any maximum of the density on a bond between two like atoms of a non-metal or metalloid to those atoms.", "Electrons between the atoms, as in an electride, count as an atom's unless the density has a maximum there."], "caution": "The crystal's structure or ground state is in some doubt; see the notes after the results.", "values": {"mean_charges_e": {"Sr": 1.34, "Cu": -0.37}, "charges_of_unlike_sites_e": {"Cu1": -0.32, "Cu2": -0.28, "Cu3": -0.35, "Cu4": -0.44}, "mean_basin_volumes_Å3": {"Sr": 19.7, "Cu": 17.6}}, "structure": {"cell": {"a": 4.127, "b": 9.978, "c": 12.256}, "sites": [["Sr", "2a", 0, 0, 0], ["Sr", "4i", 0, 0, 0.307], ["Cu", "2d", 0.5, 0, 0.5], ["Cu", "4h", 0, 0.2218, 0.5], ["Cu", "8l", 0, 0.2831, 0.1038], ["Cu", "8l", 0, 0.2938, 0.3044]], "relaxed_in": "r²SCAN", "starting_structure": "a guess, made by putting other elements into a known structure and scaling its cell"}, "ground_state": {"method": "r²SCAN", "program": "our DFT code", "energy_above_hull_meV_per_atom": 40, "magnetic_order": "none"}, "notes_on_the_results": {"notes": ["The remaining notes are on the crystal's structure and ground state.", "The crystal's relaxation moved far from the starting structure."]}, "run_times": {"this_property": ["Our DFT code, r²SCAN single point with Bader charges (14 atoms, 375 k-points): 13 s on 16 vCPUs (AMD EPYC)."]}}